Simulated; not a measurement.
{"material": "I4₁/amd YPO₄(110) on R-3 CaPtF₆(01-12)", "family": "junctions of semiconductors and insulators", "design": {"substrate": "CaPtF6", "film": "YPO4", "fit": 1}, "method": "One abrupt interface between two stoichiometric slabs in vacuum, at 0 K, with the film strained to the substrate. Indices are on the axes of each space group's standard setting. Each crystal was relaxed beforehand in r²SCAN+rVV10 in VASP. The learned potential PET-MAD ranked its faces and endings, and with D3 chose the arrangement, and but for magnetic metals and some other magnets set the film's thinning and inner displacements and each slab's far face, which DFT holds as they are. r²SCAN+rVV10 in our DFT code (PAW, 480 eV, dipole correction) relaxed up to 6 Å on each side of the interface, and the same atoms of each slab alone, for up to three pairs of endings. The values are those of the pair with the highest work of separation less the cost of its two cuts, which is the potential's less what the bare slabs gain in DFT. Band edges are those of the unstrained bulk crystals in HSE06, plus any spin–orbit shift from r²SCAN in VASP, lined up by the atoms' potentials in each slab's middle, and followed to the interface along any field there.", "check_against_measurements": {"summary": "The valence offsets were compared with published measurements on 103 pairs, whatever face was measured, and the conduction offsets on 40, many of them derived from measured gaps. They were 0.91 and 0.93 eV off (root mean square). Half of the valence offsets were within 0.38 eV, but 19 missed by over 1 eV, and the worst by 3.9 eV. Sorted afterwards, those with a face that is said to be made neutral by a partly filled plane, or with a warning of a field, did no better than predicting no change, and those with a gap of over 6 eV were about 1.2 eV off. The work and the dipole are unchecked. About a fifth of the library was added after this comparison: most of its magnets, ordered alloys and semimetals, every crystal of over 24 atoms, and those with Pr, Nd or a noble gas.", "properties": {"valence offset": {"bar": "missed, with a mean error in a change of 0.92 eV, against a bar of 0.35 and 1.76 for predicting no change", "least_change_taken_as_resolved": "0.95 eV"}, "conduction offset": {"bar": "missed, with a mean error in a change of 0.70 eV, against a bar of 0.35 and 1.42 for predicting no change", "least_change_taken_as_resolved": "0.95 eV"}}}, "known_limit": "Our DFT code often warns that a k-mesh, which is shifted off Γ, lacks the crystal's symmetry. For 107 bulk crystals with that warning, the HSE06 gaps were within 0.1 eV of VASP's. Its effect on the slabs is untested.", "warnings": ["Nothing tests how far the two crystals would react in time, or whether this interface could be grown. Other faces, endings or oxygen contents can give very different values."], "caution": "Some of these results are doubtful; see the notes after them.", "substrate": {"formula": "CaPtF6", "space_group": "R-3", "lattice_lengths_A": [5.068, 5.068, 14.946], "face": "(01-12)", "cells_in_the_ending": 1, "outer_planes_before_relaxing": "F, F₂ at 1.1 Å, CaPt at 1.7 Å, F₂ at 2.4 Å", "on_the_relaxed_bare_face": "each element's outermost atom lies at a depth of 0.0 Å for F, 1.3 Å for Pt and 1.4 Å for Ca", "hse06_gap_eV": 4.65, "r2scan_rvv10_gap_without_spin_orbit_coupling_eV": 3.16, "spin_orbit_coupling_included": true, "bare_ionisation_energy_eV": 8.85, "bare_electron_affinity_eV": 4.21}, "film": {"formula": "YPO4", "space_group": "I4_1/amd", "lattice_lengths_A": [6.861, 6.861, 6.022], "face": "(110)", "cells_in_the_ending": 1, "outer_planes_before_relaxing": "O₂, YP at 0.9 Å, O₂ at 1.7 Å, O₂ at 2.4 Å", "on_the_relaxed_bare_face": "each element's outermost atom lies at a depth of 0.0 Å for O, 0.8 Å for P and 1.0 Å for Y", "note": "The lattice lengths are the unstrained crystal's, and the bare levels the strained film's.", "hse06_gap_eV": 7.87, "r2scan_rvv10_gap_without_spin_orbit_coupling_eV": 6.61, "spin_orbit_coupling_included": true, "bare_ionisation_energy_eV": 9.14, "bare_electron_affinity_eV": 1.27}, "fit": "2 cells of YPO₄(110) on 2 of CaPtF₆(01-12), with [1-1-1] along [01-1-1], in 58.6 Å² and 176 atoms; the film is strained by +3.5% and −3.2% in the plane and −0.7% along its normal", "values": {"valence_offset_eV": 0.08, "conduction_offset_eV": 3.3, "work_of_separation_J_per_m2": 0.61, "shortest_distance_across_A": 2.42, "interface_dipole_eV": 0.37, "alignment": "between types I and II, as the two valence edges are nearly level"}, "standard_errors": {}, "definitions": {"valence_offset_eV": "The film's valence edge less the substrate's.", "conduction_offset_eV": "The film's conduction edge less the substrate's.", "work_of_separation_J_per_m2": "The energy to part the interface into two relaxed slabs, with the film still strained.", "shortest_distance_across_A": "The shortest distance between an atom of the substrate and one of the film.", "interface_dipole_eV": "How far joining raises the film's levels against the substrate's, from where a common vacuum level puts them."}, "search": ["the learned potential PET-MAD, with D3's dispersion, relaxed 32 placings, and has a work of separation of 0.67 J/m² for this one", "CaPtF₆ ends, before relaxing and in one cell of its face, in F, F₂ at 1.1 Å, CaPt at 1.7 Å, F₂ at 2.4 Å", "YPO₄ ends, before relaxing and in one cell of its face, in O₂, YP at 0.9 Å, O₂ at 1.7 Å, O₂ at 2.4 Å"], "other_endings": [], "bonding": "shortest distance across 2.42 Å (Y–F, the film's atom first); contacts within 1.17 times their covalent radii and 0.7 Å of both atoms' shortest: Y–F 5.1 per nm² at 2.42–2.59 Å, O–Ca 3.4 per nm² at 2.47–2.55 Å, P–Ca 1.7 per nm² at 3.07 Å", "structure": {"cell_A": [[0.0, 5.777, 0.0], [-10.135, 0.0, 0.0], [0.0, 0.0, 51.2]], "symbols": "F F F Ca Pt F F F F F F Ca Pt F F F F F F Ca Pt F F F F F F Ca Pt F F F F F F Ca Pt F F F F F F Ca Pt F F F F F F Ca Pt F F F F F F Ca Pt F F F F F F Ca Pt F F F F F F Ca Pt F F F O O Y P O O O O Y P O O O O Y P O O O O Y P O O O O Y P O O O O Y P O O O O Y P O O O O Y P O O O O Y P O O O O Y P O O O O Y P O O O O Y P O O O O Y P O O O O Y P O O O O Y P O O O O Y P O O", "substrate_atoms": 80, "positions_from_the_learned_potential_A": [[-1.6, 0.22, 6.54], [-4.0, 0.81, 7.6], [-3.18, 3.91, 7.55], [-4.93, 2.68, 8.33], [-2.44, 5.6, 8.2], [-1.72, 1.51, 8.84], [-0.89, 4.61, 8.78], [-3.29, 5.18, 9.94], [-4.18, 2.33, 10.36], [-1.55, 2.97, 11.39], [-0.71, 0.3, 11.43], [-2.53, 4.89, 12.06], [-5.07, 2.0, 12.06], [-4.36, 3.7, 12.68], [-3.5, 1.04, 12.72], [-0.86, 1.67, 13.78], [-1.68, 4.55, 14.13], [-4.1, 5.18, 15.19], [-3.24, 2.52, 15.23], [-5.07, 1.33, 15.84], [-2.53, 4.22, 15.84], [-1.83, 0.15, 16.46], [-0.97, 3.27, 16.5], [-3.39, 3.89, 17.56], [-4.21, 1.0, 17.91], [-1.56, 1.62, 18.97], [-0.71, 4.74, 19.01], [-2.51, 3.55, 19.64], [-5.07, 0.67, 19.6], [-4.37, 2.37, 20.19], [-3.47, 5.53, 20.22], [-0.8, 0.28, 21.36], [-1.98, 2.74, 21.88], [-4.42, 3.97, 22.2], [-3.76, 1.55, 23.39], [-5.33, 5.74, 23.35], [-3.03, 3.35, 23.37], [-2.33, 5.14, 23.22], [-1.69, 2.76, 24.7], [-4.07, 4.23, 24.84], [-6.67, 0.22, 6.54], [-9.07, 0.81, 7.6], [-8.25, 3.91, 7.55], [-9.99, 2.68, 8.33], [-7.51, 5.6, 8.2], [-6.79, 1.51, 8.84], [-5.95, 4.61, 8.78], [-8.35, 5.18, 9.94], [-9.25, 2.33, 10.36], [-6.61, 2.97, 11.39], [-5.78, 0.3, 11.43], [-7.6, 4.89, 12.06], [-10.14, 2.0, 12.06], [-9.43, 3.7, 12.68], [-8.57, 1.04, 12.72], [-5.92, 1.67, 13.78], [-6.75, 4.55, 14.13], [-9.17, 5.18, 15.19], [-8.31, 2.52, 15.23], [-10.14, 1.33, 15.84], [-7.6, 4.22, 15.84], [-6.89, 0.15, 16.46], [-6.04, 3.27, 16.5], [-8.46, 3.89, 17.56], [-9.28, 1.0, 17.91], [-6.63, 1.62, 18.97], [-5.78, 4.74, 19.01], [-7.61, 3.56, 19.61], [-10.13, 0.66, 19.63], [-9.46, 2.39, 20.21], [-8.56, 5.5, 20.24], [-5.96, 0.39, 21.3], [-7.22, 3.62, 21.89], [-9.59, 4.1, 23.19], [-8.88, 1.46, 22.69], [-0.37, 0.31, 23.75], [-8.03, 2.98, 23.51], [-7.09, 4.57, 24.25], [-6.51, 1.79, 23.71], [-8.93, 2.16, 25.1], [-6.62, 5.3, 44.66], [-4.03, 5.1, 44.66], [-7.86, 3.76, 43.61], [-5.33, 5.2, 43.86], [-5.62, 3.95, 42.95], [-5.04, 0.68, 42.96], [-7.5, 2.09, 42.14], [-3.16, 2.54, 42.14], [-5.33, 2.31, 41.33], [-7.86, 0.87, 41.28], [-6.61, 0.6, 40.43], [-4.04, 4.02, 40.43], [-4.04, 1.14, 39.76], [-6.62, 3.48, 39.76], [-5.33, 5.2, 38.89], [-7.86, 3.76, 38.9], [-3.18, 5.44, 38.04], [-7.48, 4.97, 38.04], [-4.95, 3.52, 37.34], [-5.71, 1.1, 37.34], [-7.86, 0.87, 36.49], [-5.33, 2.31, 36.48], [-4.08, 2.03, 35.63], [-6.57, 2.59, 35.63], [-6.57, 5.49, 34.93], [-4.08, 4.92, 34.94], [-7.86, 3.76, 34.07], [-5.33, 5.2, 34.08], [-5.71, 3.99, 33.22], [-4.95, 0.64, 33.22], [-7.48, 2.08, 32.52], [-3.17, 2.54, 32.52], [-5.33, 2.31, 31.67], [-7.86, 0.87, 31.66], [-6.62, 0.59, 30.82], [-4.04, 4.03, 30.82], [-4.02, 1.13, 30.11], [-6.64, 3.5, 30.14], [-5.31, 5.18, 29.23], [-7.87, 3.77, 29.27], [-3.13, 5.41, 28.39], [-7.5, 4.96, 28.38], [-4.87, 3.5, 27.76], [-5.73, 1.04, 27.77], [-7.89, 0.97, 26.89], [-5.29, 2.26, 26.9], [-4.04, 1.92, 26.11], [-6.56, 2.56, 26.12], [-1.55, 2.41, 44.66], [-9.1, 2.21, 44.66], [-2.79, 0.87, 43.61], [-0.26, 2.31, 43.86], [-0.55, 1.06, 42.95], [-10.11, 3.57, 42.96], [-2.43, 4.98, 42.14], [-8.23, 5.42, 42.14], [-0.26, 5.2, 41.33], [-2.79, 3.76, 41.28], [-1.54, 3.49, 40.43], [-9.11, 1.13, 40.43], [-9.1, 4.03, 39.76], [-1.55, 0.59, 39.76], [-0.26, 2.31, 38.89], [-2.79, 0.87, 38.9], [-8.24, 2.55, 38.04], [-2.41, 2.08, 38.04], [-10.02, 0.64, 37.34], [-0.64, 3.99, 37.34], [-2.79, 3.76, 36.49], [-0.26, 5.2, 36.48], [-9.15, 4.92, 35.63], [-1.5, 5.48, 35.63], [-1.51, 2.6, 34.93], [-9.15, 2.03, 34.94], [-2.79, 0.87, 34.07], [-0.26, 2.31, 34.08], [-0.64, 1.1, 33.22], [-10.01, 3.53, 33.22], [-2.41, 4.97, 32.52], [-8.24, 5.43, 32.52], [-0.26, 5.2, 31.67], [-2.79, 3.76, 31.66], [-1.55, 3.48, 30.82], [-9.11, 1.15, 30.82], [-9.12, 4.06, 30.12], [-1.54, 0.59, 30.13], [-0.27, 2.32, 29.25], [-2.78, 0.85, 29.25], [-8.26, 2.53, 28.45], [-2.39, 2.09, 28.42], [-10.07, 0.65, 27.71], [-0.57, 3.95, 27.55], [-2.77, 3.68, 26.79], [-0.28, 5.25, 26.76], [-9.2, 5.2, 25.82], [-1.53, 5.48, 25.91]], "relaxed_positions_A": [[-1.6, 0.22, 6.54], [-4.0, 0.81, 7.6], [-3.18, 3.91, 7.55], [-4.93, 2.68, 8.33], [-2.44, 5.6, 8.2], [-1.72, 1.51, 8.84], [-0.89, 4.61, 8.78], [-3.29, 5.18, 9.94], [-4.18, 2.33, 10.36], [-1.55, 2.97, 11.39], [-0.71, 0.3, 11.43], [-2.53, 4.89, 12.06], [-5.07, 2.0, 12.06], [-4.36, 3.7, 12.68], [-3.5, 1.04, 12.72], [-0.86, 1.67, 13.78], [-1.68, 4.55, 14.13], [-4.1, 5.18, 15.19], [-3.24, 2.52, 15.23], [-5.07, 1.33, 15.84], [-2.53, 4.22, 15.84], [-1.83, 0.15, 16.46], [-0.97, 3.27, 16.5], [-3.39, 3.89, 17.56], [-4.21, 1.0, 17.91], [-1.56, 1.62, 18.97], [-0.71, 4.74, 19.01], [-2.51, 3.55, 19.65], [-5.07, 0.67, 19.6], [-4.37, 2.37, 20.18], [-3.47, 5.53, 20.21], [-0.81, 0.28, 21.35], [-1.99, 2.76, 21.85], [-4.43, 4.0, 22.2], [-3.76, 1.57, 23.35], [-5.31, 5.75, 23.38], [-3.03, 3.36, 23.35], [-2.32, 5.14, 23.21], [-1.69, 2.73, 24.65], [-4.05, 4.23, 24.82], [-6.67, 0.22, 6.54], [-9.07, 0.81, 7.6], [-8.25, 3.91, 7.55], [-9.99, 2.68, 8.33], [-7.51, 5.6, 8.2], [-6.79, 1.51, 8.84], [-5.95, 4.61, 8.78], [-8.35, 5.18, 9.94], [-9.25, 2.33, 10.36], [-6.61, 2.97, 11.39], [-5.78, 0.3, 11.43], [-7.6, 4.89, 12.06], [-10.14, 2.0, 12.06], [-9.43, 3.7, 12.68], [-8.57, 1.04, 12.72], [-5.92, 1.67, 13.78], [-6.75, 4.55, 14.13], [-9.17, 5.18, 15.19], [-8.31, 2.52, 15.23], [-10.14, 1.33, 15.84], [-7.6, 4.22, 15.84], [-6.89, 0.15, 16.46], [-6.04, 3.27, 16.5], [-8.46, 3.89, 17.56], [-9.28, 1.0, 17.91], [-6.63, 1.62, 18.97], [-5.78, 4.74, 19.01], [-7.61, 3.56, 19.61], [-10.14, 0.66, 19.63], [-9.46, 2.4, 20.2], [-8.57, 5.5, 20.24], [-5.95, 0.38, 21.3], [-7.23, 3.61, 21.85], [-9.58, 4.14, 23.18], [-8.95, 1.5, 22.67], [-0.38, 0.33, 23.81], [-8.05, 2.98, 23.49], [-7.06, 4.54, 24.21], [-6.55, 1.76, 23.64], [-8.94, 2.18, 25.07], [-6.62, 5.29, 44.66], [-4.04, 5.09, 44.65], [-7.86, 3.75, 43.6], [-5.33, 5.19, 43.85], [-5.62, 3.94, 42.94], [-5.05, 0.68, 42.95], [-7.5, 2.09, 42.13], [-3.16, 2.53, 42.13], [-5.33, 2.31, 41.33], [-7.86, 0.86, 41.28], [-6.62, 0.6, 40.43], [-4.04, 4.01, 40.43], [-4.04, 1.13, 39.75], [-6.62, 3.48, 39.75], [-5.33, 5.19, 38.88], [-7.87, 3.75, 38.89], [-3.18, 5.43, 38.03], [-7.48, 4.96, 38.03], [-4.95, 3.52, 37.33], [-5.71, 1.09, 37.33], [-7.87, 0.86, 36.48], [-5.33, 2.3, 36.47], [-4.08, 2.02, 35.62], [-6.58, 2.59, 35.62], [-6.58, 5.48, 34.93], [-4.09, 4.91, 34.93], [-7.86, 3.75, 34.07], [-5.33, 5.19, 34.08], [-5.71, 3.98, 33.22], [-4.95, 0.63, 33.22], [-7.49, 2.07, 32.51], [-3.18, 2.54, 32.52], [-5.33, 2.31, 31.67], [-7.86, 0.86, 31.66], [-6.62, 0.58, 30.8], [-4.04, 4.02, 30.8], [-4.03, 1.12, 30.09], [-6.64, 3.49, 30.11], [-5.31, 5.17, 29.24], [-7.88, 3.77, 29.25], [-3.14, 5.4, 28.37], [-7.5, 4.96, 28.36], [-4.89, 3.49, 27.71], [-5.72, 1.03, 27.75], [-7.9, 0.96, 26.91], [-5.29, 2.24, 26.87], [-4.03, 1.91, 26.08], [-6.55, 2.51, 26.07], [-1.55, 2.4, 44.66], [-9.11, 2.2, 44.65], [-2.8, 0.86, 43.6], [-0.26, 2.31, 43.85], [-0.55, 1.05, 42.94], [-10.11, 3.57, 42.95], [-2.44, 4.97, 42.13], [-8.23, 5.42, 42.13], [-0.26, 5.2, 41.33], [-2.8, 3.75, 41.28], [-1.55, 3.48, 40.43], [-9.11, 1.12, 40.43], [-9.11, 4.02, 39.75], [-1.55, 0.59, 39.75], [-0.26, 2.31, 38.88], [-2.8, 0.86, 38.89], [-8.25, 2.54, 38.03], [-2.42, 2.07, 38.03], [-10.02, 0.63, 37.33], [-0.64, 3.98, 37.33], [-2.8, 3.75, 36.48], [-0.26, 5.19, 36.47], [-9.15, 4.91, 35.62], [-1.51, 5.48, 35.62], [-1.51, 2.59, 34.93], [-9.15, 2.02, 34.93], [-2.8, 0.86, 34.07], [-0.26, 2.31, 34.08], [-0.64, 1.1, 33.22], [-10.02, 3.52, 33.22], [-2.42, 4.96, 32.51], [-8.25, 5.43, 32.52], [-0.26, 5.19, 31.67], [-2.8, 3.75, 31.66], [-1.55, 3.48, 30.8], [-9.11, 1.14, 30.8], [-9.13, 4.06, 30.1], [-1.54, 0.58, 30.11], [-0.28, 2.32, 29.26], [-2.78, 0.84, 29.24], [-8.28, 2.54, 28.43], [-2.39, 2.07, 28.4], [-10.08, 0.65, 27.7], [-0.57, 3.94, 27.53], [-2.78, 3.67, 26.81], [-0.28, 5.24, 26.75], [-9.21, 5.22, 25.8], [-1.54, 5.46, 25.89]], "largest_force_eV_per_A": 0.035}, "notes_on_the_results": {"warnings": ["The joined cell has rearranged, moving an atom of F in CaPtF₆ by 1.8 Å, and another search could end elsewhere.", "Alone, the slab of CaPtF₆ has rearranged, moving an atom of F by 1.5 Å. Its bare levels are that slab's, and the work is measured against it."]}, "run_times": ["structure search with the learned potential PET-MAD and D3 (176 atoms): 561 s on 16 vCPUs (Intel Xeon).", "r²SCAN+rVV10 potentials and edges of a bulk crystal in our DFT code, 2 runs (8 to 12 atoms): 10 to 15 s each on 16 vCPUs (Intel Xeon).", "HSE06 band edges of a bulk crystal in our DFT code, 2 runs (8 to 12 atoms): 7 to 9 s each on 16 vCPUs (AMD EPYC).", "r²SCAN+rVV10 relaxation of a slab in our DFT code, 3 runs (80 to 176 atoms): 95 to 843 s each on 16 vCPUs (Intel Xeon).", "r²SCAN+rVV10 single point of a slab in our DFT code, 3 runs (80 to 176 atoms): 43 to 127 s each on 16 vCPUs (Intel Xeon)."]}